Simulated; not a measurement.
{"formula": "Sc4AgAl3", "space_group": "P4/mmm", "property": "Bader charges", "method": {"name": "r²SCAN, with Bader's analysis of the density", "program": "our DFT code", "known_error": "In our tests on over 100 crystals, our DFT code's and VASP's mean charges of an element differed by 0.01 e in the median, and by about 0.3 e at most, in perchlorates, where our DFT code's match a calculation with all the electrons."}, "notes": ["Sites are numbered by element in the order of the structure's list, and are given only where an element's atoms differ by 0.05 e or more.", "A Bader charge is not an oxidation state: in a salt it's usually smaller, and in an alloy it also counts how the atoms share the space.", "Our own script averages the atoms' charges, and gives any maximum of the density on a bond between two like atoms of a non-metal or metalloid to those atoms.", "Electrons between the atoms, as in an electride, count as an atom's unless the density has a maximum there."], "structure": {"cell": {"a": 3.393, "c": 13.516}, "sites": [["Sc", "2g", 0, 0, 0.127], ["Sc", "2g", 0, 0, 0.3769], ["Ag", "1c", 0.5, 0.5, 0], ["Al", "1d", 0.5, 0.5, 0.5], ["Al", "2h", 0.5, 0.5, 0.2528]], "relaxed_in": "r²SCAN", "starting_structure": "a guess, made by putting other elements into a known structure and scaling its cell"}, "values": {"mean_charges_e": {"Sc": 1.36, "Ag": -1.49, "Al": -1.31}, "charges_of_unlike_sites_e": {"Sc1": 1.43, "Sc2": 1.29}, "mean_basin_volumes_Å3": {"Sc": 12.5, "Ag": 27.1, "Al": 26.2}}, "ground_state": {"method": "r²SCAN", "program": "our DFT code", "energy_above_hull_meV_per_atom": 10, "magnetic_order": "none"}, "run_times": {"this_property": ["Our DFT code, r²SCAN single point with Bader charges (8 atoms, 576 k-points): 29 s on 4 vCPUs (Intel Xeon)."]}}